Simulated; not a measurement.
{"formula": "RaGa2Sb2O7", "space_group": "R32", "property": "band gap", "method": {"name": "HSE06, without phonons or spin–orbit coupling, but for the values that name the coupling", "program": "dft", "known_error": "In our tests on crystals other than halides to which it gave 4 to 6 eV, HSE06 missed 14 measured band gaps by 0.4 eV on average, nearly always too narrow, and 28 edges of absorption by as much, either way."}, "notes": ["HSE06's band edges were sought on its k-mesh, at points where the ground state's bands lie at or near their edges, and where its own levels pointed to a narrower gap. So a place that symmetry doesn't fix is usually taken from those bands, and is only rough.", "The change that spin–orbit coupling makes to the gap is from HSE06 made self-consistent with it.", "Coordinates of k are in the reciprocal axes of the conventional cell.", "The remaining notes are on the crystal's structure and ground state.", "Nearly all the compounds of Ra from which the hull is built are copies of like elements' compounds, so a missing competing phase is likelier than usual."], "structure": {"cell": {"a": 5.567, "c": 25.042}, "sites": [["Ra", "3a", 0, 0, 0], ["Ga", "6c", 0, 0, 0.4286], ["Sb", "6c", 0, 0, 0.2223], ["O", "3b", 0, 0, 0.5], ["O", "18f", 0.0086, 0.4154, 0.9316]], "relaxed_in": "r²SCAN", "starting_structure": "a guess, made by putting other elements into another crystal's structure, with its cell estimated from like compounds, by learned potentials and a fit to DFT's volumes"}, "values": {"band_gap_eV": 4.43, "gap_type": "indirect", "valence_top_at": "Γ", "conduction_bottom_at": "near k = (0.34, 0.34, 0)", "least_direct_gap_eV": 4.7, "least_direct_gap_at": "near k = (0.34, 0.34, 0)", "band_gap_with_spin_orbit_eV": 4.42, "least_direct_gap_with_spin_orbit_eV": 4.68}, "ground_state": {"method": "r²SCAN", "program": "dft", "energy_above_hull_meV_per_atom": 0, "band_gap_eV": 3.72, "band_gap_with_spin_orbit_eV": 3.71, "magnetic_order": "none"}, "run_times": {"this_property": ["HSE06 single point with band energies, 2 runs (12 atoms, 25 k-points): 20 s (bands at 3 k-points) and 20 s (bands at 1 k-point) on 16 vCPUs (Intel Xeon).", "HSE06+SOC single point with band energies (12 atoms, 25 k-points, bands at 1 k-point): 3.8 min on 32 vCPUs (Intel Xeon).", "Together these used 2.2 vCPU-hours."]}}